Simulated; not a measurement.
{"title": "Cl dissolved in ordered TiAlN₂, between its sites and at its vacancies", "series": ["Cl in conducting nitrides, at vacancies", "Cl in conducting nitrides, between the sites", "Light impurities in ordered TiAlN₂, at Al vacancies", "Light impurities in ordered TiAlN₂, at N vacancies", "Light impurities in ordered TiAlN₂, at Ti vacancies", "Light impurities in ordered TiAlN₂, between the sites"], "method": "Plane-wave PAW DFT in VASP 6.6.1, in a neutral periodic cell of the ideal crystal, of fixed size, with no spin–orbit coupling. The supercells have no spin, though PBEsol tested the guest's main structures for a moment. The learned potentials PET-OMat-S 1.0 and PET-MAD-S 1.6 proposed structures and shaped the optimiser's steps, and give none of the values. r²SCAN relaxed them with quicker settings: a coarse 2×2×2 k-mesh, a smearing of 0.2 eV, a cutoff of 400 eV, and softer PAW datasets, some with fewer semicore shells. Those also gave the guest's force constants, by central differences with the host held still. Its final energies are single points at 500 eV, with the recommended or harder datasets, on a 5×5×5 mesh in the coarse mesh's density (Harris's energy), extrapolated from a smearing of 0.1 eV to none. For those each structure was given any symmetry that it had within 0.1 Å, and stretched to those datasets' lattice, which was relaxed at 800 eV. r²SCAN+rVV10, PBEsol and RPBE gave single points at those structures on the coarse mesh, stretched to each one's own lattice (for r²SCAN+rVV10 only to first order, by the pressure), and take r²SCAN's correction for the mesh and its force constants. Each relaxed its own gases and elements.", "search": "Each potential relaxed the guest from starts all over the crystal and within 2.8 Å of each vacancy, and shook the lowest forms. Forms with a neighbour of another element in the vacancy, and the guest at that neighbour's site, were also sought. r²SCAN screened the unlike low ones by single points, and relaxed the likeliest. A lower form can be missed, and the guest meets no other defect or guest. Twenty random cases were searched again, harder and from another seed but with the same potentials. They gave no lower interstitial, and one trap that was 0.04 eV lower. ", "definitions": "A solution energy is that of putting one guest atom in the crystal, in the lowest form found, and is positive where that costs energy. It's static unless it has the zero-point energies, of the guest and the gas alone. At a vacancy the guest may take the empty site or lie beside it, and the removed atom joins its own pure element (face-centred cubic Al; N₂ gas; hexagonal close-packed Ti), so those energies are lower in a crystal that is poor in that element, and the sites are not for one equilibrium. A binding energy is that gained when an interstitial guest meets a vacancy that is already there. A solubility is the guests per host atom in equilibrium with 1 bar of each named gas, for an ideal gas and guests that don't meet. Above about −2 it only says how far the guest's activity must fall for the solution to be dilute, and any compound that the guest forms with the host would cap it. Values at a temperature count the guest's own harmonic vibrations and its equivalent places, but not the host's vibrations, expansion, melting or changes of phase, which can be worth a decade or two. A relaxation volume is the defect's swelling of the crystal at a fixed shape: the rise in the cell's pressure times its volume, over the bulk modulus for an even scaling of the perfect crystal. A free crystal's can differ much where the crystal is anisotropic or its atoms shift under pressure, and a small one even in sign. The strain energy is roughly what the even swelling would release, and hasn't been taken off.", "known_errors": "We found no sound measurement for this sort of guest and host, so these values are unchecked. In tests, a still finer mesh moved solution and binding energies by up to 0.07 eV (6%) in eight cases, harder datasets at 600 eV by up to 0.04 eV (1%) in six, and a self-consistent density moved five solution energies by up to 0.03 eV (1%). Seventeen metals' vacancies were within 3% of a second program's. The fine mesh's own correction can be 0.6 eV (20 to 60%), so the other methods, which borrow it, aren't wholly independent. The cell's size wasn't tested. Relaxation volumes come from the coarse mesh, and were up to 12% off for five interstitials, and probably about 20% for copper's vacancy, though one doubtful test gave 50%.", "doubts": ["Some of these results are doubtful; see the notes after them."], "host": {"name": "ordered TiAlN₂", "structure": "rock salt with its two metals in the γ-LiFeO₂ order, as a model of the random alloy", "space_group": "I4_1/amd (141)", "r²SCAN lattice constants, Å": [4.155, 4.155, 8.318], "r²SCAN bulk modulus, under a uniform stretch with no relaxation, GPa": 278, "supercell": "128 sites, about 12 Å or more from their images", "formation energy, eV per atom": {"r²SCAN": -1.56, "r²SCAN+rVV10": -1.63, "PBEsol": -1.52, "RPBE": -1.14}, "r²SCAN mean Bader charges, e": {"Ti": 1.82, "Al": 2.46, "N": -2.14}}, "forms": {"as an interstitial": {"solution energy, eV": {"from Cl₂ gas": {"static": {"r²SCAN": 7.52, "r²SCAN+rVV10": 7.41, "PBEsol": 7.05, "RPBE": 7.24}, "with zero-point energies": {"r²SCAN": 7.57, "r²SCAN+rVV10": 7.45, "PBEsol": 7.09, "RPBE": 7.29}}, "from HCl, leaving H₂": {"static": {"r²SCAN": 8.49, "r²SCAN+rVV10": 8.37, "PBEsol": 7.98, "RPBE": 8.15}, "with zero-point energies": {"r²SCAN": 8.51, "r²SCAN+rVV10": 8.39, "PBEsol": 8.0, "RPBE": 8.17}}}, "agreement": "r²SCAN, r²SCAN+rVV10, PBEsol and RPBE put the static solution energy from Cl₂ gas from 7.05 to 7.52 eV, a spread of 6% of r²SCAN's value.", "log₁₀ of the solubility in this form": {"under Cl₂": {"100 °C": {"r²SCAN": -106.9, "r²SCAN+rVV10": -105.4, "PBEsol": -100.3, "RPBE": -103.1}, "400 °C": {"r²SCAN": -61.3, "r²SCAN+rVV10": -60.5, "PBEsol": -57.6, "RPBE": -59.2}, "800 °C": {"r²SCAN": -40.1, "r²SCAN+rVV10": -39.6, "PBEsol": -37.8, "RPBE": -38.8}}, "under HCl and H₂": {"100 °C": {"r²SCAN": -120.2, "r²SCAN+rVV10": -118.6, "PBEsol": -113.1, "RPBE": -115.5}, "400 °C": {"r²SCAN": -68.9, "r²SCAN+rVV10": -68.0, "PBEsol": -64.9, "RPBE": -66.3}, "800 °C": {"r²SCAN": -45.0, "r²SCAN+rVV10": -44.4, "PBEsol": -42.5, "RPBE": -43.4}}}, "r²SCAN's lowest form": {"form": "The guest is on a site of N, 0.08 Å from its centre. Site with no atom of its own within 0.7 Å: N (2.9 Å from the guest). An atom of N (2.9 Å from the guest) lies off the sites, or shares one. An atom of N (2.9 Å from the guest) lies off the sites, or shares one.", "guest's nearest atoms' distances, Å": {"Al": [2.26, 2.34, 2.34], "Ti": [2.31, 2.34, 2.41], "N": [2.79, 2.79, 2.9, 2.92, 2.92]}, "guest's Bader charge, e": -1.04, "guest's Bader volume, Å³": 15.7, "quanta of the guest's vibrations, meV": [38, 42, 50], "relaxation volume, Å³": 22.2, "strain energy of the fixed cell, eV": 0.37, "atoms around the guest (x y z from it, Å)": "Al 0.00 -0.30 2.24; Ti 0.00 2.28 -0.39; Al -2.33 -0.06 -0.16; Al 2.33 -0.06 -0.16; Ti 0.00 -2.33 -0.20; Ti 0.00 -0.06 -2.41; N -2.12 -0.10 1.82; N 2.12 -0.10 1.82; N 0.00 1.51 2.48; N 2.09 2.02 -0.29; N -2.09 2.02 -0.29; N 0.00 2.51 1.55; N 2.08 -0.07 -2.12; N -2.08 -0.07 -2.12; N 0.00 -2.19 2.03; N -2.08 -2.14 -0.26; N 2.08 -2.14 -0.26; N 0.00 2.01 -2.44; N 0.00 -2.14 -2.35; Ti -1.99 2.00 1.96; Ti 1.99 2.00 1.96"}, "other low forms": [{"static energy over that form, eV": {"r²SCAN": 0.04, "r²SCAN+rVV10": 0.04, "PBEsol": 0.01, "RPBE": 0.02}, "in r²SCAN": {"form": "The guest is on a site of N, 0.1 Å from its centre. Site with no atom of its own within 0.7 Å: N (2.7 Å from the guest). An atom of N (2.7 Å from the guest) lies off the sites, or shares one. An atom of N (2.8 Å from the guest) lies off the sites, or shares one.", "guest's nearest atoms' distances, Å": {"Al": [2.28, 2.37, 2.41], "Ti": [2.29, 2.29, 2.4], "N": [2.74, 2.83, 2.87, 2.93, 2.93]}, "guest's Bader charge, e": -1.02, "guest's Bader volume, Å³": 15.7, "quanta of the guest's vibrations, meV": [35, 43, 53], "relaxation volume, Å³": 22.2, "strain energy of the fixed cell, eV": 0.37, "atoms around the guest (x y z from it, Å)": "Al 0.00 0.35 -2.25; Ti -2.28 0.08 0.15; Ti 2.28 0.08 0.15; Al 0.00 -2.33 0.38; Ti 0.00 0.11 2.40; Al 0.00 2.41 0.14; N 0.00 -1.46 -2.33; N 0.00 -2.45 -1.41; N 0.00 2.21 -1.84; N -2.11 -2.01 0.28; N 2.11 -2.01 0.28; N 2.12 0.14 -2.07; N -2.12 0.14 -2.07; N 0.00 -2.00 2.19; N 2.07 2.17 0.23; N -2.07 2.17 0.23; N 0.00 2.17 2.09; N -2.07 0.09 2.33; N 2.07 0.09 2.33; Ti -2.00 -1.98 -1.91; Ti 2.00 -1.98 -1.91"}}, {"static energy over that form, eV": {"r²SCAN": 0.15, "r²SCAN+rVV10": 0.14, "PBEsol": 0.06, "RPBE": 0.1}, "in r²SCAN": {"form": "The guest is on a site of N, 0.24 Å from its centre. Site with no atom of its own within 0.7 Å: N (3.0 Å from the guest). An atom of N (2.3 Å from the guest) lies off the sites, or shares one. An atom of N (3.7 Å from the guest) lies off the sites, or shares one.", "guest's nearest atoms' distances, Å": {"Al": [2.19, 2.32, 2.5], "Ti": [2.29, 2.3, 2.3], "N": [2.32, 2.73, 2.79, 2.84, 2.84]}, "guest's Bader charge, e": -0.97, "guest's Bader volume, Å³": 14.8, "quanta of the guest's vibrations, meV": [41, 50, 51], "relaxation volume, Å³": 21.9, "strain energy of the fixed cell, eV": 0.36, "atoms around the guest (x y z from it, Å)": "Al 0.00 2.18 -0.03; Ti 0.00 -0.17 2.29; Ti -2.30 -0.19 -0.03; Ti 2.30 -0.19 -0.03; Al 0.00 -0.02 -2.32; N 0.00 -1.74 -1.54; Al 0.00 -2.50 0.15; N 0.00 1.92 1.95; N 0.00 1.93 -2.01; N 2.10 1.91 0.06; N -2.10 1.91 0.06; N -2.08 -0.18 2.16; N 2.08 -0.18 2.16; N 0.00 -2.27 1.99; N 2.10 -0.15 -2.23; N -2.10 -0.15 -2.23; N -2.11 -2.26 0.09; N 2.11 -2.26 0.09; Al -2.09 1.90 2.03; Al 2.09 1.90 2.03"}}]}, "at the Al vacancy": {"lone vacancy's formation energy, eV": {"r²SCAN": 0.95, "r²SCAN+rVV10": 1.09, "PBEsol": 1.53, "RPBE": 0.77}, "solution energy, with the making of the vacancy, eV": {"from Cl₂ gas": {"static": {"r²SCAN": 6.87, "r²SCAN+rVV10": 6.77, "PBEsol": 6.86, "RPBE": 6.68}, "with zero-point energies": {"r²SCAN": 6.92, "r²SCAN+rVV10": 6.82, "PBEsol": 6.91, "RPBE": 6.73}}, "from HCl, leaving H₂": {"static": {"r²SCAN": 7.85, "r²SCAN+rVV10": 7.73, "PBEsol": 7.79, "RPBE": 7.59}, "with zero-point energies": {"r²SCAN": 7.87, "r²SCAN+rVV10": 7.75, "PBEsol": 7.81, "RPBE": 7.61}}}, "binding energy, eV": {"static": {"r²SCAN": 1.6, "r²SCAN+rVV10": 1.73, "PBEsol": 1.71, "RPBE": 1.34}, "with zero-point energies": {"r²SCAN": 1.59, "r²SCAN+rVV10": 1.73, "PBEsol": 1.71, "RPBE": 1.33}}, "agreement": "r²SCAN, r²SCAN+rVV10, PBEsol and RPBE put the static binding energy from 1.34 to 1.73 eV, a spread of 24% of r²SCAN's value.", "log₁₀ of the vacancies per host atom that would trap half of the guests": {"100 °C": {"r²SCAN": -21.4, "r²SCAN+rVV10": -23.2, "PBEsol": -22.8, "RPBE": -17.8}, "400 °C": {"r²SCAN": -11.7, "r²SCAN+rVV10": -12.7, "PBEsol": -12.5, "RPBE": -9.7}, "800 °C": {"r²SCAN": -7.2, "r²SCAN+rVV10": -7.8, "PBEsol": -7.6, "RPBE": -5.9}}, "the lone vacancy, in r²SCAN": "Its lowest form found isn't the plain one. Site with no atom of its own within 0.7 Å: Ti (2.9 Å from the emptied site). An atom of Ti (0.0 Å from the emptied site) stands on a site of Al.", "in r²SCAN": {"form": "The guest is on a site of Ti, 0.56 Å from its centre. An atom of Ti (2.4 Å from the guest) stands on a site of Al.", "guest's nearest atoms' distances, Å": {"N": [2.18, 2.32, 2.39, 2.39, 2.42, 2.83], "Ti": [2.38, 2.38, 2.4], "Al": [2.69]}, "guest's Bader charge, e": -0.5, "guest's Bader volume, Å³": 13.6, "quanta of the guest's vibrations, meV": [40, 42, 53], "relaxation volume, Å³": 13.0, "strain energy of the fixed cell, eV": 0.13, "atoms around the guest (x y z from it, Å)": "N -0.26 0.00 -2.17; N 2.23 0.00 0.66; Ti -0.09 -1.88 -1.46; Ti -0.09 1.88 -1.46; N -0.09 -2.28 0.70; N -0.09 2.28 0.70; Ti 1.87 0.00 -1.52; N -2.35 0.00 0.55; Al -2.19 0.00 -1.56; N -0.10 0.00 2.83; Al 1.96 2.08 0.60; Al 1.96 -2.08 0.60; Al -2.14 -2.02 0.57; Al -2.14 2.02 0.57; N 1.97 -2.14 -1.40; N 1.97 2.14 -1.40; Ti 1.97 0.00 2.66; Al -0.10 2.03 2.61; Al -0.10 -2.03 2.61; N -2.18 2.04 -1.42; N -2.18 -2.04 -1.42; Ti -2.16 0.00 2.62"}}, "at the N vacancy": {"lone vacancy's formation energy, eV": {"r²SCAN": 4.16, "r²SCAN+rVV10": 4.33, "PBEsol": 3.82, "RPBE": 3.12}, "solution energy, with the making of the vacancy, eV": {"from Cl₂ gas": {"static": {"r²SCAN": 5.26, "r²SCAN+rVV10": 5.23, "PBEsol": 4.81, "RPBE": 4.69}, "with zero-point energies": {"r²SCAN": 5.3, "r²SCAN+rVV10": 5.28, "PBEsol": 4.86, "RPBE": 4.74}}, "from HCl, leaving H₂": {"static": {"r²SCAN": 6.23, "r²SCAN+rVV10": 6.2, "PBEsol": 5.75, "RPBE": 5.6}, "with zero-point energies": {"r²SCAN": 6.25, "r²SCAN+rVV10": 6.22, "PBEsol": 5.77, "RPBE": 5.62}}}, "binding energy, eV": {"static": {"r²SCAN": 6.42, "r²SCAN+rVV10": 6.5, "PBEsol": 6.05, "RPBE": 5.67}, "with zero-point energies": {"r²SCAN": 6.42, "r²SCAN+rVV10": 6.5, "PBEsol": 6.05, "RPBE": 5.67}}, "agreement": "r²SCAN, r²SCAN+rVV10, PBEsol and RPBE put the static binding energy from 5.67 to 6.50 eV, a spread of 13% of r²SCAN's value.", "log₁₀ of the vacancies per host atom that would trap half of the guests": {"100 °C": {"r²SCAN": -86.6, "r²SCAN+rVV10": -87.7, "PBEsol": -81.4, "RPBE": -76.4}, "400 °C": {"r²SCAN": -47.9, "r²SCAN+rVV10": -48.5, "PBEsol": -44.9, "RPBE": -42.2}, "800 °C": {"r²SCAN": -29.9, "r²SCAN+rVV10": -30.3, "PBEsol": -28.0, "RPBE": -26.3}}, "in r²SCAN": {"form": "The guest is on a site of N, 0.02 Å from its centre.", "guest's nearest atoms' distances, Å": {"Al": [2.23, 2.34, 2.34], "Ti": [2.3, 2.3, 2.37], "N": [2.79, 2.79]}, "guest's Bader charge, e": -1.04, "guest's Bader volume, Å³": 15.4, "quanta of the guest's vibrations, meV": [37, 44, 52], "relaxation volume, Å³": 12.2, "strain energy of the fixed cell, eV": 0.11, "atoms around the guest (x y z from it, Å)": "Al 0.00 0.00 2.23; Ti -2.29 0.00 -0.13; Ti 2.29 0.00 -0.13; Al 0.00 2.33 -0.10; Al 0.00 -2.33 -0.10; Ti 0.00 0.00 -2.37; N 0.00 2.08 1.87; N 0.00 -2.08 1.87; N 0.00 -2.08 -2.06; N 0.00 2.08 -2.06; N -2.06 0.00 2.10; N 2.06 0.00 2.10; N 2.08 2.08 -0.19; N -2.08 -2.08 -0.19; N 2.08 -2.08 -0.19; N -2.08 2.08 -0.19; N 2.07 0.00 -2.29; N -2.07 0.00 -2.29"}}, "at the Ti vacancy": {"lone vacancy's formation energy, eV": {"r²SCAN": 2.19, "r²SCAN+rVV10": 2.36, "PBEsol": 2.95, "RPBE": 2.07}, "solution energy, with the making of the vacancy, eV": {"from Cl₂ gas": {"static": {"r²SCAN": 8.02, "r²SCAN+rVV10": 7.94, "PBEsol": 8.2, "RPBE": 7.9}, "with zero-point energies": {"r²SCAN": 8.07, "r²SCAN+rVV10": 7.99, "PBEsol": 8.25, "RPBE": 7.95}}, "from HCl, leaving H₂": {"static": {"r²SCAN": 8.99, "r²SCAN+rVV10": 8.9, "PBEsol": 9.14, "RPBE": 8.81}, "with zero-point energies": {"r²SCAN": 9.01, "r²SCAN+rVV10": 8.92, "PBEsol": 9.16, "RPBE": 8.83}}}, "binding energy, eV": {"static": {"r²SCAN": 1.69, "r²SCAN+rVV10": 1.82, "PBEsol": 1.8, "RPBE": 1.41}, "with zero-point energies": {"r²SCAN": 1.68, "r²SCAN+rVV10": 1.82, "PBEsol": 1.79, "RPBE": 1.41}}, "agreement": "r²SCAN, r²SCAN+rVV10, PBEsol and RPBE put the static binding energy from 1.41 to 1.82 eV, a spread of 24% of r²SCAN's value.", "log₁₀ of the vacancies per host atom that would trap half of the guests": {"100 °C": {"r²SCAN": -22.6, "r²SCAN+rVV10": -24.4, "PBEsol": -23.9, "RPBE": -18.8}, "400 °C": {"r²SCAN": -12.3, "r²SCAN+rVV10": -13.4, "PBEsol": -13.1, "RPBE": -10.2}, "800 °C": {"r²SCAN": -7.6, "r²SCAN+rVV10": -8.2, "PBEsol": -8.0, "RPBE": -6.2}}, "the lone vacancy, in r²SCAN": "Its lowest form found isn't the plain one. Site with no atom of its own within 0.7 Å: Al (2.9 Å from the emptied site). An atom of Al (0.1 Å from the emptied site) stands on a site of Ti.", "in r²SCAN": {"form": "The guest is on a site of Al, 0.52 Å from its centre. An atom of Al (3.2 Å from the guest) stands on a site of Ti.", "guest's nearest atoms' distances, Å": {"N": [2.19, 2.35, 2.42, 2.43, 2.43, 2.77], "Ti": [2.32, 2.4, 2.4], "Al": [2.67]}, "guest's Bader charge, e": -0.56, "guest's Bader volume, Å³": 13.6, "quanta of the guest's vibrations, meV": [40, 46, 53], "relaxation volume, Å³": 9.7, "strain energy of the fixed cell, eV": 0.07, "atoms around the guest (x y z from it, Å)": "N -2.17 0.00 0.25; Ti -1.45 0.00 -1.81; N 0.65 0.00 -2.26; Ti -1.45 -1.91 0.09; Ti -1.45 1.91 0.09; N 0.56 0.00 2.35; N 0.59 -2.36 -0.03; N 0.59 2.36 -0.03; Al -1.58 0.00 2.16; N 2.76 0.00 0.12; Al 0.57 -2.04 -2.00; Al 0.57 2.04 -2.00; Ti 0.53 2.04 2.11; Ti 0.53 -2.04 2.11; Al 2.57 0.00 -1.93; Ti 2.56 2.08 0.11; Ti 2.56 -2.08 0.11; N -1.54 2.07 -2.08; N -1.54 -2.07 -2.08; Al 2.56 0.00 2.11; N -1.57 -2.06 2.26; N -1.57 2.06 2.26"}}}, "notes_on_the_results": {"doubts": ["The fixed cell holds 0.37 eV of strain with the lowest interstitial, and in a larger one its energy would probably be lower by half of that or more."]}, "run_times": ["a perfect crystal, relaxed in r²SCAN in VASP, 4 runs (1 to 8 atoms): 50 to 2,509 s each on 32 vCPUs (AMD EPYC).", "a perfect crystal, relaxed in PBEsol in VASP, 3 runs (1 to 8 atoms): 27 to 818 s each on 32 vCPUs (AMD EPYC).", "a perfect crystal, relaxed in RPBE in VASP, 3 runs (1 to 8 atoms): 27 to 925 s each on 32 vCPUs (AMD EPYC).", "a perfect crystal, relaxed in r²SCAN+rVV10 in VASP, 3 runs (1 to 8 atoms): 52 to 1,733 s each on 32 vCPUs (AMD EPYC).", "a reference gas, relaxed in r²SCAN in VASP, with its vibrations, 4 runs (2 atoms): 197 to 351 s each on 16 vCPUs (AMD EPYC).", "a reference gas, relaxed in PBEsol in VASP, with its vibrations, 4 runs (2 atoms): 118 to 195 s each on 16 vCPUs (AMD EPYC).", "a reference gas, relaxed in RPBE in VASP, with its vibrations, 4 runs (2 atoms): 90 to 185 s each on 16 vCPUs (AMD EPYC).", "a reference gas, relaxed in r²SCAN+rVV10 in VASP, with its vibrations, 4 runs (2 atoms): 550 to 1,448 s each on 16 vCPUs (AMD EPYC).", "single points in r²SCAN and r²SCAN+rVV10 in VASP, with Bader charges by critic2, and r²SCAN's levels on the fine mesh, 13 runs (127 to 129 atoms): 3,052 to 7,644 s each on 32 vCPUs (AMD EPYC, Intel Xeon).", "a PBEsol single point in VASP, on the coarse mesh, 13 runs (127 to 129 atoms): 578 to 1,342 s each on 16 vCPUs (AMD EPYC, Intel Xeon).", "a RPBE single point in VASP, on the coarse mesh, 13 runs (127 to 129 atoms): 612 to 1,480 s each on 16 vCPUs (AMD EPYC, Intel Xeon).", "a search for forms and paths with the learned potential PET-OMat-S 1.0, which only proposes structures (129 atoms): 4,424 s on 8 vCPUs (AMD EPYC).", "a search for forms and paths with the learned potential PET-MAD-S 1.6, which only proposes structures (129 atoms): 3,997 s on 8 vCPUs (AMD EPYC).", "the choice of the next runs, with any further paths from the learned potential PET-OMat-S 1.0, 11 runs: 2 to 247 s each on 4 vCPUs (AMD EPYC, Intel Xeon).", "a r²SCAN single point in VASP, to screen a proposed structure, 83 runs (127 to 129 atoms): 383 to 1,616 s each on 16 vCPUs (AMD EPYC, Intel Xeon).", "a r²SCAN relaxation in VASP, with the guest's force constants, 9 runs (128 to 129 atoms): 1,415 to 2,186 s each on 32 vCPUs (AMD EPYC, Intel Xeon).", "a r²SCAN search for a saddle in VASP, with the guest's force constants and a descent to its ends, 4 runs (129 atoms): 3,862 to 6,270 s each on 32 vCPUs (AMD EPYC, Intel Xeon).", "PBEsol single points in VASP, with and without spin, 5 runs (128 to 129 atoms): 1,429 to 2,776 s each on 16 vCPUs (AMD EPYC, Intel Xeon).", "a search for single sites' forms with the learned potential PET-MAD-S 1.6, which only proposes structures, 3 runs (127 atoms): 409 to 637 s each on 4 vCPUs (AMD EPYC, Intel Xeon).", "a search for single sites' forms with the learned potential PET-OMat-S 1.0, which only proposes structures, 6 runs (127 atoms): 45 to 421 s each on 4 vCPUs (AMD EPYC, Intel Xeon).", "a r²SCAN relaxation in VASP, 4 runs (127 atoms): 893 to 1,610 s each on 32 vCPUs (AMD EPYC, Intel Xeon).", "a search for the guest's forms at a vacancy with the learned potential PET-OMat-S 1.0, which only proposes structures, 6 runs (128 atoms): 156 to 391 s each on 8 vCPUs (AMD EPYC, Intel Xeon).", "a search for the guest's forms at a vacancy with the learned potential PET-MAD-S 1.6, which only proposes structures, 3 runs (128 atoms): 286 to 466 s each on 8 vCPUs (AMD EPYC)."]}